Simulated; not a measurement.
{"formula": "RhPoAt", "space_group": "C2/m", "property": "relaxed structure and formation energy", "method": {"name": "r²SCAN+rVV10", "program": "our DFT code", "known_error": "On layered crystals in our tests, it missed measured formation enthalpies by 0.08 eV per atom and volumes by 1.9% on average."}, "notes": ["A learned potential took the relaxation's first steps, and DFT finished it. No distortion of lower symmetry was looked for, except any that an order of spins or orbitals brings, so the crystal may be unstable against one.", "The values with spin–orbit coupling rest on a further run, with no atom moved. All the others leave it out. In our tests on six compounds, our DFT code and VASP differed by 0.01 eV per atom on average in the coupling's effect on the formation energy.", "The hull is built from a list of measured and predicted phases of these elements, in the same method. Most of those were relaxed by a learned potential and then loosely by DFT, which in a few left the potential's cell as it was.", "The density takes Po's mass number as 209.", "Our list of phases has no other structure of this formula, so none was compared.", "Nearly all the compounds of At and Po from which the hull is built are copies of like elements' compounds, so a missing competing phase is likelier than usual.", "Spin–orbit coupling, left out unless a result names it, is strong in At. In our r²SCAN tests it raised four astatides' formation energies by 0.2 eV per At atom, lowered KAtF₄'s by as much, and narrowed the astatides' gaps by up to 0.9 eV."], "caution": "Some of these results are doubtful; see the notes after them.", "values": {"formation_energy_eV_per_atom": -0.221, "energy_above_hull_meV_per_atom": 0, "band_gap_eV": 0.0, "states_at_fermi_level_per_eV_per_atom": 0.04, "unenhanced_sommerfeld_coefficient_mJ_per_K2_per_mol_of_atoms": 0.08, "density_g_per_cm3": 9.71, "volume_Å3_per_atom": 29.76, "magnetic_order": "none", "formation_energy_with_spin_orbit_eV_per_atom": -0.121, "band_gap_with_spin_orbit_eV": 0.0, "states_at_fermi_level_with_spin_orbit_per_eV_per_atom": 0.28, "dimensions_of_bonding": 2, "is_polar": false, "nearest_neighbours_Å": {"Rh–Po": 2.68, "Rh–At": 2.86}, "neighbours": {"Rh": "3 Po (1 at 2.68 and 2 at 2.70 Å) and 3 At at 2.86 Å", "Po": "3 Rh (1 at 2.68 and 2 at 2.70 Å)", "At": "3 Rh at 2.86 Å"}, "shortest_distances_of_other_pairs_Å": {"Po–Po": 3.56}, "lowest_mixture_of_other_formulas": [{"formula": "RhPo2", "space_group": "P-3m1", "share_of_atoms": 0.5, "formation_energy_eV_per_atom": -0.271, "structure_is_by_analogy": true}, {"formula": "RhAt3", "space_group": "C2/m", "share_of_atoms": 0.444, "formation_energy_eV_per_atom": -0.182, "structure_is_by_analogy": true}, {"formula": "Rh", "share_of_atoms": 0.056}], "energy_above_that_mixture_meV_per_atom": -4}, "structure": {"cell": {"a": 14.39, "b": 4.004, "c": 7.163, "beta": 120.09}, "sites": [["Rh", "4i", 0.2516, 0, 0.2461], ["Po", "4i", 0.3586, 0, 0.029], ["At", "4i", 0.1216, 0, 0.445]], "relaxed_in": "r²SCAN+rVV10", "before_relaxation": {"source": "a guess, made by putting other elements into another crystal's structure, with its cell estimated from like compounds, by learned potentials and a fit to DFT's volumes", "space_group": "C2/m", "cell": {"a": 15.022, "b": 3.964, "c": 7.081, "beta": 117.38}, "sites": [["Rh", "4i", 0.2502, 0, 0.2425], ["Po", "4i", 0.356, 0, 0.0235], ["At", "4i", 0.1238, 0, 0.4526]]}}, "notes_on_the_results": {"notes": ["The states at the Fermi level are averaged over about 0.1 eV. Its bands overlap so little that this average may be what gives it most of them, so they and the Sommerfeld coefficient are only rough.", "The strongest bonds, judged by their lengths, form layers, and the shortest contact between those is At–At at 3.95 Å.", "The formation energy is relative to fcc Rh, simple cubic Po and solid At₂ (a calculated form, as the solid has never been made).", "The relaxed crystal is itself among the listed phases, one built by analogy with a form of RhTeCl.", "Polonium and astatine have no stable isotopes, so this crystal is radioactive.", "No moments survive from a start with parallel spins.", "Any gap is under 0.05 eV, as the valence and conduction bands touch or nearly do.", "With spin–orbit coupling it has no gap, as the valence and conduction bands overlap by at least 0.55 eV. Without it there is none, as they overlap by at least 0.02 eV. The two overlaps come from different k-points, so a change in them needn't all be the coupling's.", "Its bands, in r²SCAN+rVV10, touch or overlap only slightly, and that functional can close a real gap."]}, "run_times": {"relaxation_and_ground_state": ["The learned potential PET-MAD, first guess at the structure, which DFT may not use (6 atoms): 7 s on 4 vCPUs (AMD EPYC).", "Our DFT code, r²SCAN+rVV10 single point, 4 runs (6 atoms): from 12 s (72 k-points, light settings) to 66 s (48 k-points, spin-polarised) on 4 vCPUs (Intel Xeon), summing to 2.3 min.", "Our DFT code, r²SCAN+rVV10 relaxation, unconverged (6 atoms, 108 k-points, 31 steps): 1.8 min on 16 vCPUs (AMD EPYC).", "Our DFT code, r²SCAN+rVV10 relaxation, 2 runs (6 atoms): 21 s (108 k-points, 2 steps) and 5.1 min (243 k-points, 23 steps) on 16 vCPUs (Intel Xeon).", "Our DFT code, r²SCAN+rVV10 single point with band energies, 2 runs (6 atoms, 135 k-points): 9 s (bands at 239 k-points) and 55 s (bands at 1,132 k-points) on 16 vCPUs.", "Our DFT code, r²SCAN+rVV10 single point with band energies, 3 runs (6 atoms, 135 k-points): from 28 s (bands at 15 k-points) to 39 s (bands at 59 k-points) on 4 vCPUs (Intel Xeon), summing to 1.7 min.", "Our DFT code, r²SCAN+rVV10 single point with density of states (6 atoms, 108 k-points, 864-point k-mesh for the density of states): 27 s on 16 vCPUs (Intel Xeon).", "Our DFT code, r²SCAN+rVV10+SOC single point with density of states (6 atoms, 108 k-points, 864-point k-mesh for the density of states): 2.2 min on 16 vCPUs (Intel Xeon).", "Our DFT code, r²SCAN+rVV10+SOC single point with band energies (6 atoms, 108 k-points, bands at 12 k-points): 57 s on 16 vCPUs (Intel Xeon).", "Together these used 3.4 vCPU-hours."]}}